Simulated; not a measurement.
{"material": "Pmmm KAuO₂(010) on P-4m2 InGaAs₂(001) [zincblende (100)]", "family": "junctions of semiconductors and insulators", "design": {"substrate": "InGaAs2", "film": "KAuO2", "fit": 1}, "method": "One abrupt interface between two stoichiometric slabs in vacuum, at 0 K, with the film strained to the substrate. Indices are on the axes of each space group's standard setting. Each crystal was relaxed beforehand in r²SCAN+rVV10 in VASP. The learned potential PET-MAD ranked its faces and endings, and with D3 chose the arrangement, and but for magnetic metals and some other magnets set the film's thinning and inner displacements and each slab's far face, which DFT holds as they are. r²SCAN+rVV10 in our DFT code (PAW, 480 eV, dipole correction) relaxed up to 6 Å on each side of the interface, and the same atoms of each slab alone, for up to three pairs of endings. The values are those of the pair with the highest work of separation less the cost of its two cuts, which is the potential's less what the bare slabs gain in DFT. Band edges are those of the unstrained bulk crystals in HSE06, plus any spin–orbit shift from r²SCAN in VASP, lined up by the atoms' potentials in each slab's middle, and followed to the interface along any field there.", "check_against_measurements": {"summary": "The valence offsets were compared with published measurements on 103 pairs, whatever face was measured, and the conduction offsets on 40, many of them derived from measured gaps. They were 0.91 and 0.93 eV off (root mean square). Half of the valence offsets were within 0.38 eV, but 19 missed by over 1 eV, and the worst by 3.9 eV. Sorted afterwards, those with a face that is said to be made neutral by a partly filled plane, or with a warning of a field, did no better than predicting no change, and those with a gap of over 6 eV were about 1.2 eV off. The work and the dipole are unchecked. About a fifth of the library was added after this comparison: most of its magnets, ordered alloys and semimetals, every crystal of over 24 atoms, and those with Pr, Nd or a noble gas.", "properties": {"valence offset": {"bar": "missed, with a mean error in a change of 0.92 eV, against a bar of 0.35 and 1.76 for predicting no change", "least_change_taken_as_resolved": "0.95 eV"}, "conduction offset": {"bar": "missed, with a mean error in a change of 0.70 eV, against a bar of 0.35 and 1.42 for predicting no change", "least_change_taken_as_resolved": "0.95 eV"}}}, "warnings": ["Under this face, InGaAs₂'s ordered cell has planes with unlike shares of In and Ga, where a random alloy's are alike. So its bare levels and the values belong to this ordering and ending, and needn't be the alloy's.", "InGaAs₂ is a small ordered cell, which stands for a crystal whose mixed atoms are usually disordered. Its gap and band edges may differ from a random one's by a few tenths of an eV.", "Nothing tests how far the two crystals would react in time, or whether this interface could be grown. Other faces, endings or oxygen contents can give very different values."], "caution": "Some of these results are doubtful; see the notes after them.", "substrate": {"formula": "InGaAs2", "space_group": "P-4m2", "lattice_lengths_A": [4.129, 4.129, 5.929], "face": "(001)", "cells_in_the_ending": 2, "outer_planes_before_relaxing": "Ga, As₂ at 1.4 Å, In₂ at 3.0 Å", "on_the_relaxed_bare_face": "each element's outermost atom lies at a depth of 0.0 Å for Ga, 0.0 Å for As and 1.7 Å for In", "hse06_gap_eV": 0.56, "r2scan_rvv10_gap_without_spin_orbit_coupling_eV": 0.33, "spin_orbit_coupling_included": true, "bare_ionisation_energy_eV": 4.89, "bare_electron_affinity_eV": 4.33}, "film": {"formula": "KAuO2", "space_group": "Pmmm", "lattice_lengths_A": [3.025, 3.519, 5.806], "face": "(010)", "cells_in_the_ending": 2, "outer_planes_before_relaxing": "K, Au₂O₄ at 1.8 Å", "on_the_relaxed_bare_face": "each element's outermost atom lies at a depth of 0.0 Å for K, 1.5 Å for Au and 1.5 Å for O", "note": "The lattice lengths are the unstrained crystal's, and the bare levels the strained film's.", "hse06_gap_eV": 2.9, "r2scan_rvv10_gap_without_spin_orbit_coupling_eV": 1.52, "spin_orbit_coupling_included": true, "bare_ionisation_energy_eV": 3.74, "bare_electron_affinity_eV": 0.84}, "fit": "2 cells of KAuO₂(010) on 2 of InGaAs₂(001), with [100] along [110], in 34.1 Å² and 88 atoms; the film is strained by +0.6% and −3.5% in the plane and +0.9% along its normal", "values": {"valence_offset_eV": -2.38, "conduction_offset_eV": -0.04, "work_of_separation_J_per_m2": 0.58, "shortest_distance_across_A": 2.03, "interface_dipole_eV": -3.53, "alignment": "between types I and II, as the two conduction edges are nearly level"}, "standard_errors": {"valence_offset_eV": 0.2, "conduction_offset_eV": 0.2, "interface_dipole_eV": 0.2}, "definitions": {"valence_offset_eV": "The film's valence edge less the substrate's.", "conduction_offset_eV": "The film's conduction edge less the substrate's.", "work_of_separation_J_per_m2": "The energy to part the interface into two relaxed slabs, with the film still strained.", "shortest_distance_across_A": "The shortest distance between an atom of the substrate and one of the film.", "interface_dipole_eV": "How far joining raises the film's levels against the substrate's, from where a common vacuum level puts them.", "standard_errors": "Rough allowances for tied endings, a field in a slab, charge in r²SCAN's bands or a semimetal's gap on the k-mesh. They aren't statistical, and leave out the method's own error."}, "search": ["the learned potential PET-MAD, with D3's dispersion, relaxed 32 placings of 2 pairs of endings, and has a work of separation of 0.66 J/m² for this one", "InGaAs₂(001) is made neutral by a partly filled outer plane, and ends, before relaxing and in 2 cells of its face, in Ga, As₂ at 1.4 Å, In₂ at 3.0 Å", "KAuO₂(010) is made neutral by a partly filled outer plane, and ends, before relaxing and in 2 cells of its face, in K, Au₂O₄ at 1.8 Å", "InGaAs₂'s indices are on its ordered cell's axes, and its (001) is the (100) face of its parent zincblende"], "other_endings": ["in the same DFT with InGaAs₂ ending in In, As₂ at 1.6 Å, Ga₂ at 3.0 Å, which ranks 0.03 J/m² behind: valence offset −2.40 eV, conduction offset −0.06 eV, dipole −3.18 eV and work of separation 0.59 J/m², with a bare ionisation energy of 4.52 eV for InGaAs₂ and O–In nearest across (its joined cell's furthest atom, of In, moved 0.78 Å; less sure, for charge in r²SCAN's own bands)"], "bonding": "shortest distance across 2.03 Å (O–Ga, the film's atom first); contacts within 1.17 times their covalent radii and 0.7 Å of both atoms' shortest: O–Ga 2.9 per nm² at 2.03 Å, K–As 5.9 per nm² at 3.15–3.16 Å", "structure": {"cell_A": [[4.129, 4.129, 0.0], [-4.129, 4.129, 0.0], [0.0, 0.0, 61.44]], "symbols": "Ga As As In In As As Ga Ga As As In In As As Ga Ga As As In In As As Ga Ga As As In In As As Ga K Au O O Au O O K K Au O O Au O O K K Au O O Au O O K K Au O O Au O O K K Au O O Au O O K K Au O O Au O O K K Au O O Au O O K", "substrate_atoms": 32, "positions_from_the_learned_potential_A": [[-2.06, 6.19, 6.96], [2.06, 4.36, 6.99], [-2.07, 3.89, 7.0], [-0.0, 8.25, 8.68], [-0.0, 4.12, 8.69], [0.0, 6.19, 10.3], [-0.0, 2.06, 10.3], [2.06, 2.06, 11.66], [-2.06, 2.06, 11.66], [2.06, 4.13, 13.02], [-2.06, 4.13, 13.02], [0.0, 0.0, 14.62], [0.0, 4.13, 14.62], [0.0, 6.19, 16.22], [0.0, 2.06, 16.22], [2.06, 2.06, 17.59], [-2.06, 2.06, 17.59], [2.06, 4.13, 18.95], [-2.06, 4.13, 18.95], [0.0, 0.0, 20.55], [0.0, 4.13, 20.55], [0.0, 6.19, 22.15], [0.0, 2.06, 22.15], [2.06, 2.06, 23.52], [-2.06, 2.06, 23.52], [2.07, 4.12, 24.88], [-2.06, 4.13, 24.85], [-4.11, 4.14, 26.47], [-0.02, 4.16, 26.47], [-0.18, 6.22, 28.12], [0.16, 2.1, 28.09], [2.06, 5.99, 28.84], [-0.04, 6.33, 54.48], [2.03, 4.27, 52.87], [-2.03, 2.13, 52.92], [-0.11, 0.2, 52.92], [-0.03, 2.2, 52.93], [0.04, 4.2, 52.92], [1.96, 2.28, 52.91], [-0.03, 6.33, 51.09], [-2.1, 4.27, 51.25], [2.03, 4.27, 49.37], [-2.03, 2.14, 49.37], [-0.1, 0.21, 49.37], [-0.03, 2.21, 49.36], [0.03, 4.2, 49.37], [1.96, 2.27, 49.37], [-0.03, 6.34, 47.61], [-2.09, 4.27, 47.61], [2.03, 4.27, 45.83], [-2.03, 2.14, 45.83], [-0.09, 0.21, 45.83], [-0.03, 2.21, 45.83], [0.04, 4.2, 45.83], [1.97, 2.28, 45.83], [-0.03, 6.34, 44.06], [-2.09, 4.27, 44.06], [2.03, 4.27, 42.28], [-2.03, 2.14, 42.28], [-0.09, 0.21, 42.28], [-0.03, 2.21, 42.28], [0.04, 4.2, 42.28], [1.97, 2.28, 42.28], [-0.03, 6.34, 40.51], [-2.09, 4.27, 40.51], [2.03, 4.27, 38.73], [-2.03, 2.14, 38.73], [-0.09, 0.21, 38.73], [-0.03, 2.21, 38.73], [0.04, 4.2, 38.73], [1.97, 2.28, 38.73], [-0.03, 6.34, 36.96], [-2.09, 4.27, 36.96], [2.02, 4.27, 35.17], [-2.05, 2.14, 35.03], [-0.11, 0.21, 35.14], [-0.05, 2.21, 35.17], [0.02, 4.22, 35.19], [1.95, 2.28, 35.29], [-0.04, 6.38, 33.26], [-2.11, 4.33, 33.55], [1.9, 4.24, 31.49], [2.06, 6.15, 30.8], [3.91, 4.35, 31.53], [-0.18, 2.22, 31.59], [-0.09, 4.22, 31.62], [1.72, 2.38, 32.13], [-2.08, 4.71, 30.11]], "relaxed_positions_A": [[-2.06, 6.19, 6.96], [2.06, 4.36, 6.99], [-2.07, 3.89, 7.0], [-0.0, 8.25, 8.68], [-0.0, 4.12, 8.69], [0.0, 6.19, 10.3], [-0.0, 2.06, 10.3], [2.06, 2.06, 11.66], [-2.06, 2.06, 11.66], [2.06, 4.13, 13.02], [-2.06, 4.13, 13.02], [0.0, 0.0, 14.62], [0.0, 4.13, 14.62], [0.0, 6.19, 16.22], [0.0, 2.06, 16.22], [2.06, 2.06, 17.59], [-2.06, 2.06, 17.59], [2.06, 4.13, 18.95], [-2.06, 4.13, 18.95], [0.0, 0.0, 20.55], [0.0, 4.13, 20.55], [0.0, 6.19, 22.15], [0.0, 2.06, 22.15], [2.06, 2.06, 23.52], [-2.06, 2.06, 23.52], [2.07, 4.13, 24.88], [-2.07, 4.14, 24.86], [-4.11, 4.17, 26.47], [-0.02, 4.19, 26.46], [-0.18, 6.25, 28.15], [0.16, 2.13, 28.11], [2.06, 5.98, 28.8], [-0.04, 6.29, 54.47], [2.02, 4.23, 52.87], [-2.04, 2.1, 52.92], [-0.11, 0.17, 52.92], [-0.04, 2.17, 52.93], [0.03, 4.17, 52.91], [1.96, 2.24, 52.91], [-0.04, 6.3, 51.08], [-2.1, 4.23, 51.25], [2.02, 4.24, 49.36], [-2.04, 2.11, 49.37], [-0.11, 0.17, 49.37], [-0.04, 2.17, 49.36], [0.02, 4.17, 49.37], [1.96, 2.24, 49.37], [-0.03, 6.3, 47.6], [-2.1, 4.24, 47.6], [2.03, 4.24, 45.83], [-2.04, 2.1, 45.83], [-0.1, 0.18, 45.83], [-0.04, 2.17, 45.83], [0.03, 4.17, 45.83], [1.96, 2.24, 45.83], [-0.03, 6.3, 44.05], [-2.1, 4.24, 44.05], [2.03, 4.24, 42.28], [-2.04, 2.1, 42.28], [-0.1, 0.18, 42.28], [-0.04, 2.17, 42.28], [0.03, 4.17, 42.28], [1.96, 2.24, 42.28], [-0.03, 6.3, 40.5], [-2.1, 4.24, 40.5], [2.03, 4.24, 38.73], [-2.04, 2.1, 38.73], [-0.1, 0.18, 38.73], [-0.04, 2.17, 38.73], [0.03, 4.17, 38.73], [1.96, 2.24, 38.73], [-0.03, 6.3, 36.95], [-2.1, 4.24, 36.95], [2.01, 4.25, 35.17], [-2.05, 2.11, 35.04], [-0.12, 0.18, 35.15], [-0.05, 2.19, 35.18], [0.02, 4.19, 35.19], [1.94, 2.26, 35.31], [-0.04, 6.35, 33.25], [-2.12, 4.3, 33.53], [1.9, 4.23, 31.53], [2.07, 6.12, 30.82], [3.91, 4.32, 31.56], [-0.19, 2.19, 31.6], [-0.09, 4.19, 31.65], [1.71, 2.37, 32.19], [-2.08, 4.68, 30.11]], "largest_force_eV_per_A": 0.024}, "notes_on_the_results": {"warnings": ["InGaAs₂'s bare levels, and so the dipole, are those of its partly filled plane, and may be far from a real surface's. So may the line-up, where the crystals hardly bond.", "KAuO₂'s bare levels, and so the dipole, are those of its partly filled plane, and may be far from a real surface's. So may the line-up, where the crystals hardly bond.", "In r²SCAN's narrower gaps the two crystals' bands overlap, so charge that passes between them may make the offsets too small.", "Alone, the slab of InGaAs₂ has rearranged, moving an atom of Ga by 1.2 Å. Its bare levels are that slab's, and the work is measured against it."]}, "run_times": ["structure search with the learned potential PET-MAD and D3 (88 atoms): 222 s on 16 vCPUs (Intel Xeon).", "r²SCAN+rVV10 potentials and edges of a bulk crystal in our DFT code, 2 runs (4 atoms): 5 to 6 s each on 16 vCPUs (AMD EPYC).", "HSE06 band edges of a bulk crystal in our DFT code, 2 runs (4 atoms): 7 to 8 s each on 16 vCPUs (AMD EPYC, Intel Xeon).", "r²SCAN+rVV10 relaxation of a slab in our DFT code, 5 runs (32 to 88 atoms): 33 to 426 s each on 16 vCPUs (AMD EPYC, Intel Xeon).", "r²SCAN+rVV10 single point of a slab in our DFT code, 5 runs (32 to 88 atoms): 20 to 115 s each on 16 vCPUs (AMD EPYC)."]}